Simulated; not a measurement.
{"material": "I-42d ZnSnSb₂(110) on F-43m SiC(110)", "family": "junctions of semiconductors and insulators", "design": {"substrate": "SiC", "film": "ZnSnSb2", "fit": 1}, "method": "One abrupt interface between two stoichiometric slabs in vacuum, at 0 K, with the film strained to the substrate. Indices are on the axes of each space group's standard setting. Each crystal was relaxed beforehand in r²SCAN+rVV10 in VASP. The learned potential PET-MAD ranked its faces and endings, and with D3 chose the arrangement, and but for magnetic metals and some other magnets set the film's thinning and inner displacements and each slab's far face, which DFT holds as they are. r²SCAN+rVV10 in our DFT code (PAW, 480 eV, dipole correction) relaxed up to 6 Å on each side of the interface, and the same atoms of each slab alone, for up to three pairs of endings. The values are those of the pair with the highest work of separation less the cost of its two cuts, which is the potential's less what the bare slabs gain in DFT. Band edges are those of the unstrained bulk crystals in HSE06, plus any spin–orbit shift from r²SCAN in VASP, lined up by the atoms' potentials in each slab's middle, and followed to the interface along any field there.", "check_against_measurements": {"summary": "The valence offsets were compared with published measurements on 103 pairs, whatever face was measured, and the conduction offsets on 40, many of them derived from measured gaps. They were 0.91 and 0.93 eV off (root mean square). Half of the valence offsets were within 0.38 eV, but 19 missed by over 1 eV, and the worst by 3.9 eV. Sorted afterwards, those with a face that is said to be made neutral by a partly filled plane, or with a warning of a field, did no better than predicting no change, and those with a gap of over 6 eV were about 1.2 eV off. The work and the dipole are unchecked. About a fifth of the library was added after this comparison: most of its magnets, ordered alloys and semimetals, every crystal of over 24 atoms, and those with Pr, Nd or a noble gas.", "properties": {"valence offset": {"bar": "missed, with a mean error in a change of 0.92 eV, against a bar of 0.35 and 1.76 for predicting no change", "least_change_taken_as_resolved": "0.95 eV"}, "conduction offset": {"bar": "missed, with a mean error in a change of 0.70 eV, against a bar of 0.35 and 1.42 for predicting no change", "least_change_taken_as_resolved": "0.95 eV"}}}, "known_limit": "Our DFT code often warns that a k-mesh, which is shifted off Γ, lacks the crystal's symmetry. For 107 bulk crystals with that warning, the HSE06 gaps were within 0.1 eV of VASP's. Its effect on the slabs is untested.", "warnings": ["Nothing tests how far the two crystals would react in time, or whether this interface could be grown. Other faces, endings or oxygen contents can give very different values."], "caution": "Some of these results are doubtful; see the notes after them.", "substrate": {"formula": "SiC", "space_group": "F-43m", "lattice_lengths_A": [4.35, 4.35, 4.35], "face": "(110)", "cells_in_the_ending": 1, "outer_planes_before_relaxing": "SiC, SiC at 1.5 Å", "on_the_relaxed_bare_face": "each element's outermost atom lies at a depth of 0.0 Å for C and 0.2 Å for Si", "hse06_gap_eV": 2.22, "r2scan_rvv10_gap_without_spin_orbit_coupling_eV": 1.68, "spin_orbit_coupling_included": false, "bare_ionisation_energy_eV": 6.72, "bare_electron_affinity_eV": 4.5}, "film": {"formula": "ZnSnSb2", "space_group": "I-42d", "lattice_lengths_A": [6.287, 6.287, 12.616], "face": "(110)", "cells_in_the_ending": 1, "outer_planes_before_relaxing": "ZnSnSb₂, ZnSnSb₂ at 2.3 Å", "on_the_relaxed_bare_face": "each element's outermost atom lies at a depth of 0.0 Å for Sb, 0.8 Å for Sn and 0.9 Å for Zn", "note": "The lattice lengths are the unstrained crystal's, and the bare levels the strained film's.", "hse06_gap_eV": 0.36, "r2scan_rvv10_gap_without_spin_orbit_coupling_eV": 0.23, "spin_orbit_coupling_included": true, "bare_ionisation_energy_eV": 4.56, "bare_electron_affinity_eV": 4.19}, "fit": "1 cell of ZnSnSb₂(110) on 4 of SiC(110), with [1-11] along [1-1-1], in 53.5 Å² and 136 atoms; the film is strained by −2.1% and −2.5% in the plane and +1.7% along its normal", "values": {"valence_offset_eV": 1.9, "conduction_offset_eV": 0.04, "work_of_separation_J_per_m2": 1.75, "shortest_distance_across_A": 2.07, "interface_dipole_eV": -0.27, "alignment": "between types I and II, as the two conduction edges are nearly level"}, "standard_errors": {}, "definitions": {"valence_offset_eV": "The film's valence edge less the substrate's.", "conduction_offset_eV": "The film's conduction edge less the substrate's.", "work_of_separation_J_per_m2": "The energy to part the interface into two relaxed slabs, with the film still strained.", "shortest_distance_across_A": "The shortest distance between an atom of the substrate and one of the film.", "interface_dipole_eV": "How far joining raises the film's levels against the substrate's, from where a common vacuum level puts them."}, "search": ["the learned potential PET-MAD, with D3's dispersion, relaxed 32 placings, and has a work of separation of 1.61 J/m² for this one", "SiC ends, before relaxing and in one cell of its face, in SiC, SiC at 1.5 Å", "ZnSnSb₂ ends, before relaxing and in one cell of its face, in ZnSnSb₂, ZnSnSb₂ at 2.3 Å"], "other_endings": [], "bonding": "shortest distance across 2.07 Å (Zn–C, the film's atom first); contacts within 1.17 times their covalent radii and 0.7 Å of both atoms' shortest: Zn–C 1.9 per nm² at 2.07 Å, Sb–C 3.7 per nm² at 2.20–2.23 Å, Sn–C 1.9 per nm² at 2.33 Å, Sb–Si 7.5 per nm² at 2.70–2.79 Å", "structure": {"cell_A": [[6.152, 4.35, 0.0], [-6.152, 4.35, 0.0], [0.0, 0.0, 53.76]], "symbols": "Si C Si C Si C Si C Si C Si C Si C Si C Si C Si C Si C Si C Si C Si C Si C Si C Si C Si C Si C Si C Si C Si C Si C Si C Si C Si C Si C Si C Si C Si C Si C Si C Si C Si C Si C Si C Si C Si C Si C Si C Si C Si C Si C Si C Si C Si C Si C Si C Sb Zn Sn Sb Sb Zn Sn Sb Sb Zn Sn Sb Sb Zn Sn Sb Sb Zn Sn Sb Sb Zn Sn Sb Sb Zn Sn Sb Sb Zn Sn Sb Sb Zn Sn Sb Sb Zn Sn Sb", "substrate_atoms": 96, "positions_from_the_learned_potential_A": [[-1.54, 6.3, 7.58], [-3.08, 5.48, 7.34], [-3.08, 4.35, 8.81], [4.61, 3.29, 8.84], [-1.54, 6.52, 10.42], [-3.08, 5.43, 10.39], [-3.08, 4.35, 11.93], [4.61, 3.27, 11.93], [-1.54, 6.53, 13.47], [-3.08, 5.44, 13.47], [-3.08, 4.35, 15.01], [4.61, 3.26, 15.01], [-1.54, 6.53, 16.54], [-3.08, 5.44, 16.54], [-3.08, 4.35, 18.08], [-1.54, 7.61, 18.08], [-1.54, 6.53, 19.62], [-3.07, 5.44, 19.62], [-3.07, 4.35, 21.15], [-1.54, 7.6, 21.19], [-1.54, 6.54, 22.77], [-3.07, 5.44, 22.7], [-3.14, 4.33, 24.22], [4.62, 3.37, 24.34], [1.53, 1.95, 7.58], [-0.0, 1.13, 7.34], [-0.0, 0.0, 8.81], [1.54, 3.29, 8.84], [1.54, 2.17, 10.42], [-0.0, 1.08, 10.39], [-0.0, 0.0, 11.93], [1.54, 3.27, 11.93], [1.54, 2.18, 13.47], [-0.0, 1.09, 13.47], [-6.15, 4.35, 15.01], [1.54, 3.26, 15.01], [1.54, 2.18, 16.54], [0.0, 1.09, 16.54], [-0.0, 8.7, 18.08], [1.54, 3.26, 18.08], [1.54, 2.17, 19.6], [-0.0, 1.09, 19.62], [6.14, 4.35, 21.14], [1.54, 3.28, 21.13], [1.54, 2.16, 22.62], [0.0, 1.1, 22.68], [-6.09, 4.33, 24.17], [1.54, 3.21, 24.13], [1.53, 6.3, 7.58], [-0.0, 5.48, 7.34], [-0.0, 4.35, 8.81], [-4.62, 3.29, 8.84], [1.54, 6.52, 10.42], [-0.0, 5.43, 10.39], [-0.0, 4.35, 11.93], [-4.62, 3.27, 11.93], [1.54, 6.53, 13.47], [-0.0, 5.44, 13.47], [0.0, 4.35, 15.01], [1.54, 7.61, 15.01], [1.54, 6.53, 16.54], [0.0, 5.44, 16.54], [-0.0, 4.35, 18.08], [1.54, 7.61, 18.08], [1.54, 6.53, 19.6], [-0.0, 5.44, 19.62], [-0.01, 4.35, 21.14], [-4.61, 3.27, 21.13], [1.54, 6.5, 22.62], [-0.0, 5.44, 22.69], [0.04, 4.31, 24.18], [1.54, 7.54, 24.15], [-1.54, 1.95, 7.58], [3.07, 5.48, 7.34], [3.08, 4.35, 8.81], [-1.54, 3.29, 8.84], [-1.54, 2.17, 10.42], [3.07, 5.43, 10.39], [3.08, 4.35, 11.93], [-1.54, 3.27, 11.93], [-1.54, 2.18, 13.47], [3.08, 5.44, 13.47], [3.08, 4.35, 15.01], [-1.54, 3.26, 15.01], [-1.54, 2.18, 16.54], [3.08, 5.44, 16.54], [3.08, 4.35, 18.08], [-1.54, 3.26, 18.08], [-1.54, 2.18, 19.62], [3.08, 5.44, 19.62], [3.09, 4.35, 21.14], [-1.54, 3.26, 21.18], [-1.54, 2.21, 22.76], [3.09, 5.44, 22.68], [3.03, 4.33, 24.18], [-1.54, 3.35, 24.35], [-1.77, 4.99, 46.36], [3.09, 2.8, 45.58], [-3.11, 2.67, 45.62], [4.44, 4.83, 46.42], [1.09, 2.58, 43.95], [-0.59, 0.55, 44.03], [-0.45, 4.9, 43.86], [1.06, 7.24, 43.68], [4.19, 5.02, 41.74], [-3.54, 2.72, 41.59], [2.6, 2.72, 41.59], [-1.97, 4.78, 41.47], [1.11, 6.96, 39.45], [-0.46, 4.9, 39.33], [-0.47, 0.55, 39.33], [1.11, 2.84, 39.21], [-1.97, 5.02, 37.19], [2.61, 2.72, 37.07], [-3.55, 2.72, 37.07], [4.19, 4.78, 36.95], [1.11, 2.61, 34.93], [-0.46, 0.55, 34.81], [-0.47, 4.9, 34.81], [1.11, 7.19, 34.69], [4.18, 5.02, 32.67], [-3.54, 2.72, 32.55], [2.6, 2.72, 32.55], [-1.97, 4.78, 32.43], [1.13, 6.96, 30.4], [-0.47, 4.92, 30.28], [-0.54, 0.5, 30.28], [1.08, 2.8, 30.18], [-1.65, 4.77, 27.97], [2.65, 2.52, 28.12], [-4.33, 3.62, 27.85], [3.83, 5.13, 28.06], [1.55, 5.92, 25.71], [-1.37, 2.56, 26.23], [-1.11, 7.28, 26.57], [1.48, 1.68, 25.78]], "relaxed_positions_A": [[-1.54, 6.3, 7.58], [-3.08, 5.48, 7.34], [-3.08, 4.35, 8.81], [4.61, 3.29, 8.84], [-1.54, 6.52, 10.42], [-3.08, 5.43, 10.39], [-3.08, 4.35, 11.93], [4.61, 3.27, 11.93], [-1.54, 6.53, 13.47], [-3.08, 5.44, 13.47], [-3.08, 4.35, 15.01], [4.61, 3.26, 15.01], [-1.54, 6.53, 16.54], [-3.08, 5.44, 16.54], [-3.08, 4.35, 18.08], [-1.54, 7.61, 18.08], [-1.54, 6.52, 19.63], [-3.07, 5.44, 19.62], [-3.06, 4.35, 21.16], [-1.54, 7.61, 21.19], [-1.54, 6.54, 22.77], [-3.07, 5.44, 22.71], [-3.14, 4.34, 24.24], [4.62, 3.36, 24.34], [1.53, 1.95, 7.58], [-0.0, 1.13, 7.34], [-0.0, 0.0, 8.81], [1.54, 3.29, 8.84], [1.54, 2.17, 10.42], [-0.0, 1.08, 10.39], [-0.0, 0.0, 11.93], [1.54, 3.27, 11.93], [1.54, 2.18, 13.47], [0.0, 1.09, 13.47], [-6.15, 4.35, 15.01], [1.54, 3.26, 15.01], [1.54, 2.18, 16.54], [0.0, 1.09, 16.54], [0.0, 8.7, 18.08], [1.54, 3.26, 18.08], [1.54, 2.18, 19.61], [-0.0, 1.09, 19.62], [6.14, 4.35, 21.16], [1.54, 3.27, 21.14], [1.54, 2.16, 22.65], [-0.0, 1.1, 22.7], [-6.09, 4.33, 24.2], [1.54, 3.21, 24.16], [1.53, 6.3, 7.58], [-0.0, 5.48, 7.34], [-0.0, 4.35, 8.81], [-4.62, 3.29, 8.84], [1.54, 6.52, 10.42], [-0.0, 5.43, 10.39], [-0.0, 4.35, 11.93], [-4.62, 3.27, 11.93], [1.54, 6.53, 13.47], [0.0, 5.44, 13.47], [0.0, 4.35, 15.01], [1.54, 7.61, 15.01], [1.54, 6.53, 16.54], [0.0, 5.44, 16.54], [0.0, 4.35, 18.08], [1.54, 7.61, 18.08], [1.54, 6.53, 19.61], [-0.0, 5.44, 19.62], [-0.01, 4.35, 21.16], [-4.61, 3.27, 21.14], [1.54, 6.5, 22.64], [-0.01, 5.44, 22.69], [0.04, 4.32, 24.21], [1.54, 7.54, 24.15], [-1.54, 1.95, 7.58], [3.07, 5.48, 7.34], [3.08, 4.35, 8.81], [-1.54, 3.29, 8.84], [-1.54, 2.17, 10.42], [3.07, 5.43, 10.39], [3.08, 4.35, 11.93], [-1.54, 3.27, 11.93], [-1.54, 2.18, 13.47], [3.08, 5.44, 13.47], [3.08, 4.35, 15.01], [-1.54, 3.26, 15.01], [-1.54, 2.18, 16.54], [3.08, 5.44, 16.54], [3.08, 4.35, 18.08], [-1.54, 3.26, 18.08], [-1.54, 2.18, 19.63], [3.08, 5.44, 19.62], [3.09, 4.35, 21.16], [-1.54, 3.26, 21.19], [-1.54, 2.2, 22.78], [3.08, 5.44, 22.69], [3.03, 4.32, 24.21], [-1.55, 3.35, 24.35], [-1.7, 4.93, 46.37], [3.16, 2.74, 45.58], [-3.04, 2.61, 45.62], [4.51, 4.76, 46.43], [1.16, 2.51, 43.95], [-0.52, 0.49, 44.03], [-0.38, 4.84, 43.86], [1.13, 7.18, 43.69], [4.26, 4.95, 41.75], [-3.47, 2.66, 41.6], [2.67, 2.66, 41.6], [-1.9, 4.72, 41.48], [1.18, 6.89, 39.46], [-0.39, 4.84, 39.34], [-0.4, 0.49, 39.34], [1.18, 2.78, 39.22], [-1.9, 4.95, 37.2], [2.68, 2.66, 37.08], [-3.48, 2.66, 37.08], [4.26, 4.72, 36.95], [1.18, 2.54, 34.94], [-0.39, 0.49, 34.81], [-0.4, 4.84, 34.81], [1.18, 7.13, 34.69], [4.25, 4.95, 32.67], [-3.47, 2.66, 32.55], [2.67, 2.66, 32.55], [-1.9, 4.72, 32.43], [1.3, 6.84, 30.34], [-0.39, 4.87, 30.29], [-0.46, 0.35, 30.3], [1.1, 2.7, 30.22], [-1.6, 4.76, 27.99], [2.68, 2.51, 28.17], [-4.33, 3.71, 27.84], [3.9, 5.06, 28.08], [1.57, 6.01, 25.74], [-1.4, 2.61, 26.28], [-1.06, 7.22, 26.57], [1.46, 1.71, 25.8]], "largest_force_eV_per_A": 0.027}, "notes_on_the_results": {"warnings": ["The slab of SiC carries a field, by which its levels are put 0.14 eV lower at the interface than in its middle. The values are less sure for that.", "Alone, the slab of SiC has states deep in its gap, as a face that isn't fully reconstructed does. Its bare levels, the dipole and the work may therefore be far from a real surface's, and so may the line-up where the crystals hardly bond.", "r²SCAN all but closes ZnSnSb₂'s gap, so its edges are less sure.", "The joined cell has next to no gap in r²SCAN, so the offsets depend on how the states there are filled.", "The joined cell has rearranged, moving an atom of Sb in ZnSnSb₂ by 3.5 Å, and another search could end elsewhere."]}, "run_times": ["structure search with the learned potential PET-MAD and D3 (136 atoms): 389 s on 16 vCPUs (AMD EPYC).", "r²SCAN+rVV10 potentials and edges of a bulk crystal in our DFT code, 2 runs (2 to 8 atoms): 6 to 10 s each on 16 vCPUs (AMD EPYC, Intel Xeon).", "HSE06 band edges of a bulk crystal in our DFT code, 2 runs (2 to 8 atoms): 8 to 34 s each on 16 vCPUs (Intel Xeon).", "r²SCAN+rVV10 relaxation of a slab in our DFT code, 3 runs (40 to 136 atoms): 41 to 292 s each on 16 vCPUs (AMD EPYC, Intel Xeon).", "r²SCAN+rVV10 single point of a slab in our DFT code, 3 runs (40 to 136 atoms): 58 to 148 s each on 16 vCPUs (AMD EPYC, Intel Xeon)."]}